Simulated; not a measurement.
{"series": "Slip in D0a Ag3Sn", "what_changes": "the fault or slip", "about": "These values are gathered from the members' own records, and the series may have further members that aren't given here. A pair of members is compared in the methods that have both. The methods disagree on it if two put it in opposite orders, each by more than any stated margin, and it's otherwise too close to tell if one is within that margin. Signs are counted likewise. A percentage is null where the mean size is within the margin. Agreement between methods doesn't show that they're right.", "quantities": [{"quantity": "the highest energy on the straight path, in mJ/m²", "methods_and_checks": ["r²SCAN relaxed a member in the DFT code, with plane waves and PAW, and any other functional is a single point on that structure, scaled to its own volume but for HSE06 and TASK. The energy of slip hasn't been checked against measurements."], "members": [{"member": "slip by [0 0 1] on (0 1 0)", "r2SCAN": 499.0, "PBEsol": 563.0, "RPBE": 394.0, "LDA": 586.0}, {"member": "slip by [0 1 0] on (0 0 1)", "r2SCAN": 738.0, "PBEsol": 868.0, "RPBE": 584.0, "LDA": 912.0}, {"member": "slip by [0 1 0] on (2 0 1)", "r2SCAN": 728.0, "PBEsol": 864.0, "RPBE": 563.0, "LDA": 907.0}, {"member": "slip by [1 0 0] on (0 1 0)", "r2SCAN": 388.0, "PBEsol": 419.0, "RPBE": 304.0, "LDA": 441.0}], "agreement": {"margin": 5.0, "all methods": {"on_each_member's_sign": {"agree": 4, "disagree": 0}, "on_each_pair's_order": {"agree": 5, "disagree": 0, "too_close_to_tell": 1}}, "PBEsol against r2SCAN": {"on_each_member's_sign": {"agree": 4, "disagree": 0}, "on_each_pair's_order": {"agree": 5, "disagree": 0, "too_close_to_tell": 1}, "mean_difference": 90.2, "mean_absolute_difference_as_percent_of_the_mean_size": 15.3, "mean_absolute_difference_in_changes_between_members_as_percent_of_their_mean_size": 29.8}, "RPBE against r2SCAN": {"on_each_member's_sign": {"agree": 4, "disagree": 0}, "on_each_pair's_order": {"agree": 6, "disagree": 0}, "mean_difference": -127.0, "mean_absolute_difference_as_percent_of_the_mean_size": 21.6, "mean_absolute_difference_in_changes_between_members_as_percent_of_their_mean_size": 22.8}, "LDA against r2SCAN": {"on_each_member's_sign": {"agree": 4, "disagree": 0}, "on_each_pair's_order": {"agree": 5, "disagree": 0, "too_close_to_tell": 1}, "mean_difference": 123.0, "mean_absolute_difference_as_percent_of_the_mean_size": 21.0, "mean_absolute_difference_in_changes_between_members_as_percent_of_their_mean_size": 36.4}}}]}